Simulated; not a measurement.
{"series": "Single impacts of Ar on α-cristobalite SiO₂(101) with 4.9 single silanols per nm², after adding 2.5 HF per nm², along the normal, aimed at point 1 of an evenly scattered sequence", "what_changes": "the impact's energy", "about": "These values are gathered from the members' own records, and the series may have further members that aren't given here. A pair of members is compared in the methods that have both. The methods disagree on it if two put it in opposite orders, each by more than any stated margin, and it's otherwise too close to tell if one is within that margin. Signs are counted likewise. A percentage is null where the mean size is within the margin. Agreement between methods doesn't show that they're right.", "quantities": [{"quantity": "the share of its energy that the projectile takes away, in %", "methods_and_checks": ["Each value is from one trajectory of a neutral atom into a slab at rest, by Born–Oppenheimer dynamics in VASP in the functional that is named. It hasn't been checked against measurements. The periodic cells are small, which can change what leaves and the damage. Such cells were tested against much larger ones with Ar, on a learned potential. Where either cell lost an atom off its top, both lost as many in about 70%. The counts of broken bonds differed by 28% of their mean. Bonds are judged by distance."], "members": [{"member": "25 eV", "note": "In r²SCAN: The Ar is reflected, and keeps 2.13 eV (8.5% of its energy). Nothing else leaves within 244 fs. No bond is left broken or new.", "r²SCAN": 8.5}, {"member": "50 eV", "note": "In r²SCAN: The Ar is reflected, and keeps 1.06 eV (2.1% of its energy). Nothing else leaves within 473 fs. Once relaxed, atoms of the slab that have moved by over 1 Å: 2 O and 3 H (the deepest began 2.0 Å beneath the host's top), of which 1 took a like atom's place (1 with no change of bonds, as when a group turns). The furthest move is 4.19 Å. Bonds between its remaining atoms that are broken: 1 Si–O. New ones: 1 Si–O (1.76 Å). Its own record lists a doubt.", "r²SCAN": 2.1}]}, {"quantity": "the projectile's greatest depth beneath the host's highest atom, in Å", "methods_and_checks": ["Each value is from one trajectory of a neutral atom into a slab at rest, by Born–Oppenheimer dynamics in VASP in the functional that is named. It hasn't been checked against measurements."], "members": [{"member": "25 eV", "r²SCAN": 0.78}, {"member": "50 eV", "note": "Its own record lists a doubt.", "r²SCAN": 1.08}]}, {"quantity": "the greatest kinetic energy of any of the slab's atoms, in eV", "methods_and_checks": ["Each value is from one trajectory of a neutral atom into a slab at rest, by Born–Oppenheimer dynamics in VASP in the functional that is named. It hasn't been checked against measurements."], "members": [{"member": "25 eV", "r²SCAN": 4.36}, {"member": "50 eV", "note": "Its own record lists a doubt.", "r²SCAN": 10.92}]}, {"quantity": "the potential energy at the step with the greatest force on the projectile, in eV", "methods_and_checks": ["Single points in VASP on structures from one r²SCAN trajectory for each member, counted from the slab at rest and the projectile far away. All the methods share those structures, and what an impact leaves is partly chance, so their agreement doesn't make a jump between members a trend. No such energy has been checked against a measurement."], "members": [{"member": "25 eV", "r²SCAN": 13.12, "r²SCAN+rVV10": 12.94, "PBEsol": 12.53, "RPBE": 14.04}, {"member": "50 eV", "note": "Its own record lists a doubt.", "r²SCAN": 25.92, "r²SCAN+rVV10": 25.75, "PBEsol": 25.1, "RPBE": 26.89}], "agreement": {"margin": 0.2, "all methods": {"on_each_member's_sign": {"agree": 2, "disagree": 0}, "on_each_pair's_order": {"agree": 1, "disagree": 0}}, "r²SCAN+rVV10 against r²SCAN": {"on_each_member's_sign": {"agree": 2, "disagree": 0}, "on_each_pair's_order": {"agree": 1, "disagree": 0}, "mean_difference": -0.175, "mean_absolute_difference_as_percent_of_the_mean_size": 0.9, "mean_absolute_difference_in_changes_between_members_as_percent_of_their_mean_size": 0.1}, "PBEsol against r²SCAN": {"on_each_member's_sign": {"agree": 2, "disagree": 0}, "on_each_pair's_order": {"agree": 1, "disagree": 0}, "mean_difference": -0.705, "mean_absolute_difference_as_percent_of_the_mean_size": 3.6, "mean_absolute_difference_in_changes_between_members_as_percent_of_their_mean_size": 1.8}, "RPBE against r²SCAN": {"on_each_member's_sign": {"agree": 2, "disagree": 0}, "on_each_pair's_order": {"agree": 1, "disagree": 0}, "mean_difference": 0.945, "mean_absolute_difference_as_percent_of_the_mean_size": 4.8, "mean_absolute_difference_in_changes_between_members_as_percent_of_their_mean_size": 0.4}}}]}